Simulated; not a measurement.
{"formula": "K6Na3GaP4", "space_group": "P6_3/mmc", "property": "band gap", "method": {"name": "HSE06, without phonons or spin–orbit coupling, but for the values that name the coupling", "program": "dft", "known_error": "In our tests on 150 semiconductors to which it gave 1 to 4 eV, HSE06 missed the measured gap by 0.3 eV on average, and was up to about 1 eV too narrow in ionic ones."}, "values": {"band_gap_eV": 1.71, "gap_type": "indirect, but nearly direct", "valence_top_at": "K", "conduction_bottom_at": "Γ", "least_direct_gap_eV": 1.74, "least_direct_gap_at": "Γ", "band_gap_with_spin_orbit_eV": 1.71}, "structure": {"cell": {"a": 9.316, "c": 9.767}, "sites": [["K", "12k", 0.2081, 0.4162, 0.545], ["Na", "6h", 0.1183, 0.2366, 0.25], ["Ga", "2c", "1/3", "2/3", 0.25], ["P", "2a", 0, 0, 0], ["P", "6h", 0.477, 0.954, 0.25]], "relaxed_in": "r²SCAN+rVV10", "starting_structure": "a guess, made by putting other elements into another crystal's structure, and relaxing or resizing it with learned potentials"}, "ground_state": {"method": "r²SCAN+rVV10", "program": "dft", "energy_above_hull_meV_per_atom": 0, "band_gap_eV": 1.43, "magnetic_order": "none"}, "notes_on_the_results": {"notes": ["Spin–orbit coupling doesn't change the gap in r²SCAN on this structure, and so is taken not to change HSE06's."]}, "run_times": {"this_property": ["HSE06 single point with band energies (28 atoms, 3×3×3 k-mesh, bands at 4 k-points): 52 s on 32 vCPUs (Intel Xeon).", "r²SCAN single point, 2 runs (28 atoms): 22 s (3×3×3 k-mesh) and 43 s (4×4×4 k-mesh) on 4 vCPUs (Intel Xeon).", "r²SCAN single point with band energies, 2 runs (28 atoms, 3×3×3 k-mesh): 10 s (bands at 12 k-points) and 23 s (bands at 40 k-points) on 16 vCPUs (Intel Xeon).", "r²SCAN+SOC single point with band energies (28 atoms, 3×3×3 k-mesh, with a search for the band edges over many further k-points): 35 s on 16 vCPUs (Intel Xeon).", "Together these used 50 vCPU-minutes.", "Of these, the runs added for a study of the band edges with spin–orbit coupling (methods run: r²SCAN, r²SCAN+SOC) used 22 vCPU-minutes.", "A calculation may also rest on runs that weren't added for it."]}}